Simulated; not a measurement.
{"formula": "HgCrPoO6", "space_group": "C2/c", "property": "orbital make-up of the electronic states", "method": {"name": "r²SCAN, with Löwdin's projections of the states", "program": "our DFT code", "known_error": "In our tests on 61 crystals, our DFT code and VASP agreed within 0.05 eV on a centre and 1 point on a share nine times in ten, but another choice of orbitals often changes a share by 10 to 60% of itself, and typically moves a centre by 0.1 eV, or by 0.3 for an early metal's d and 0.7 for a metal's p."}, "notes": ["Our DFT code projects the states on free atoms' orbitals, made orthogonal by Löwdin's method, and our own script averages over energy, so counts and shares are approximate.", "A shell's centre is the mean energy of the middle 80% of its filled states, over all its element's atoms, and its marks are the means around their 10% and 90% points. Its count includes its share of the bonds, so a formally empty shell has one too.", "What a shell has below the lowest energy that is counted, as in the 2s bands of N, O and F, is left out, so its count can be short.", "Energies are from the valence-band top, and states are counted down to −12 eV, or −17 for Hg 5d. A shell may have gaps between its marks, so its centre is a mean and needn't be a level. Weight in a distant band can pull a mark far out, and the centre too.", "The shares of the highest filled and the lowest empty state are means over any states that are degenerate with them. Those within 0.3 eV can differ, since a flatter band nearby can outweigh that state.", "The rest of the states lies in shells that aren't named, such as most elements' outer s, or in no orbital, as between the atoms. Most metals' empty p shells aren't projected on, so their neighbours' counts and shares take in part of that weight.", "These states are calculated without spin–orbit coupling, which would split Hg 5d and Po 6p.", "The remaining notes are on the crystal's structure and ground state.", "Nearly all the compounds of Po from which the hull is built are copies of like elements' compounds, so a missing competing phase is likelier than usual."], "caution": "The crystal's structure or ground state is in some doubt; see the notes after the results.", "structure": {"cell": {"a": 5.309, "b": 10.044, "c": 10.058, "beta": 97.17}, "sites": [["Hg", "4a", 0, 0, 0], ["Cr", "4e", 0, 0.2998, 0.25], ["Po", "4e", 0, 0.6144, 0.25], ["O", "8f", 0.0836, 0.4079, 0.1403], ["O", "8f", 0.1402, 0.1397, 0.1293], ["O", "8f", 0.1983, 0.2415, 0.6575]], "relaxed_in": "r²SCAN", "starting_structure": "a guess, made by putting other elements into another crystal's structure, with its cell estimated from like compounds, by learned potentials and a fit to DFT's volumes"}, "values": {"filled_shells": {"Hg 5d": {"electrons_per_atom": 9.7, "centre_eV": -5.68, "lower_mark_eV": -6.8, "upper_mark_eV": -3.6}, "Cr 3d": {"electrons_per_atom": 3.9, "centre_eV": -4.58, "lower_mark_eV": -6.1, "upper_mark_eV": -1.9}, "Po 6p": {"electrons_per_atom": 1.6, "centre_eV": -4.86, "lower_mark_eV": -6.7, "upper_mark_eV": -1.9}, "O 2p": {"electrons_per_atom": 4.8, "centre_eV": -3.18, "lower_mark_eV": -5.9, "upper_mark_eV": -1.1}}, "shares_within_0.3_eV_of_the_valence_band_top_percent": {"O 2p": 71, "Cr 3d": 12, "Hg 5d": 4, "Po 6p": 2, "the rest": 11}, "shares_within_0.3_eV_of_the_conduction_band_bottom_percent": {"Cr 3d": 58, "O 2p": 32, "Po 6p": 4, "the rest": 6}, "shares_of_the_highest_filled_state_percent": {"O 2p": 71, "Cr 3d": 12, "Hg 5d": 4, "Po 6p": 1, "the rest": 11}, "shares_of_the_lowest_empty_state_percent": {"Cr 3d": 60, "O 2p": 28, "Po 6p": 5, "the rest": 7}}, "ground_state": {"method": "r²SCAN", "program": "our DFT code", "energy_above_hull_meV_per_atom": 153, "magnetic_order": "none"}, "notes_on_the_results": {"notes": ["The remaining notes are on the crystal's structure and ground state.", "The crystal's relaxation moved far from the starting structure.", "One compound that might be among its lowest competing phases, Hg₃CrPo₂O₈ (structure by analogy, space group P2_1/c, with 56 atoms in its primitive cell), went uncalculated, so the energy above the hull may be too low.", "Spin–orbit coupling narrows the gap in r²SCAN little, if at all. In our tests on such compounds of Pb, Bi or Po, that gap was typically 20 to 30% narrower than HSE06's, which may itself be too wide."]}, "run_times": {"this_property": ["Our DFT code, r²SCAN single point with density of states (18 atoms, 147 k-points, 864-point k-mesh for the density of states): 85 s on 16 vCPUs (Intel Xeon)."]}}